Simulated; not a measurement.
{"series": "Diffusion of Be along interfaces of Rh (fcc)", "what_changes": "the liner or cap", "about": "These values are gathered from the members' own records, and the series may have further members that aren't given here. A pair of members is compared in the methods that have both. The methods disagree on it if two put it in opposite orders, each by more than any stated margin, and it's otherwise too close to tell if one is within that margin. Signs are counted likewise. A percentage is null where the mean size is within the margin. Agreement between methods doesn't show that they're right.", "quantities": [{"quantity": "activation energy in the easiest direction, in eV", "methods_and_checks": ["r²SCAN forms and saddles in the DFT code, from a learned potential's search, with the other methods as single points on those structures, scaled to their own lattices. They're at 0 K, with one defect in a small periodic cell. Each activation energy counts from the lowest state in its own cell, so an interface that binds the mover can have a higher one than the crystal and still carry more. H, B, C, N and O were made to travel only as interstitials. Guests weren't tried inside the liner or cap. This sort missed its lab check, of activation energies along wires' interfaces. Differences between liners or caps were off by 0.39 eV, or 128% of their measured size. Real liners and caps are often amorphous, and ours are crystals."], "members": [{"member": "coincidence interface of Rh(111) with O-terminated α-quartz SiO2(0001)", "r²SCAN": 1.48, "PBEsol": 1.39, "RPBE": 1.27}, {"member": "coincidence interface of Rh(111) with Ti-terminated TiN(111)", "note": "For Be in place of Rh, with one Rh vacancy, at the interface: the host can rebuild around it into a structure that is 0.69 eV lower in r²SCAN, at the relaxations' settings. That was set aside, so its forms here are only metastable, and a route through rebuilt ones might have a lower top.", "r²SCAN": 2.66, "PBEsol": 2.84, "RPBE": 2.38}, {"member": "coincidence interface of Rh(111) with β-Si3N4(0001)", "r²SCAN": 1.52, "PBEsol": 1.7, "RPBE": 1.31}], "agreement": {"margin": 0.05, "all methods": {"on_each_member's_sign": {"agree": 3, "disagree": 0}, "on_each_pair's_order": {"agree": 2, "disagree": 0, "too_close_to_tell": 1}}, "PBEsol against r²SCAN": {"on_each_member's_sign": {"agree": 3, "disagree": 0}, "on_each_pair's_order": {"agree": 2, "disagree": 0, "too_close_to_tell": 1}, "mean_difference": 0.09, "mean_absolute_difference_as_percent_of_the_mean_size": 8.0, "mean_absolute_difference_in_changes_between_members_as_percent_of_their_mean_size": 22.9}, "RPBE against r²SCAN": {"on_each_member's_sign": {"agree": 3, "disagree": 0}, "on_each_pair's_order": {"agree": 2, "disagree": 0, "too_close_to_tell": 1}, "mean_difference": -0.233, "mean_absolute_difference_as_percent_of_the_mean_size": 12.4, "mean_absolute_difference_in_changes_between_members_as_percent_of_their_mean_size": 5.9}}}, {"quantity": "segregation energy of the lowest state, in eV (negative where it's bound)", "methods_and_checks": ["r²SCAN forms and saddles in the DFT code, from a learned potential's search, with the other methods as single points on those structures, scaled to their own lattices. They're at 0 K, with one defect in a small periodic cell. Each activation energy counts from the lowest state in its own cell, so an interface that binds the mover can have a higher one than the crystal and still carry more. H, B, C, N and O were made to travel only as interstitials. Guests weren't tried inside the liner or cap. This sort missed its lab check, of activation energies along wires' interfaces. Differences between liners or caps were off by 0.39 eV, or 128% of their measured size. Real liners and caps are often amorphous, and ours are crystals."], "members": [{"member": "coincidence interface of Rh(111) with O-terminated α-quartz SiO2(0001)", "r²SCAN": -3.31, "PBEsol": -2.85, "RPBE": -2.97}, {"member": "coincidence interface of Rh(111) with Ti-terminated TiN(111)", "note": "For Be in place of Rh, with one Rh vacancy, at the interface: the host can rebuild around it into a structure that is 0.69 eV lower in r²SCAN, at the relaxations' settings. That was set aside, so its forms here are only metastable, and a route through rebuilt ones might have a lower top.", "r²SCAN": -0.05, "PBEsol": -0.09, "RPBE": -0.06}, {"member": "coincidence interface of Rh(111) with β-Si3N4(0001)", "r²SCAN": -1.0, "PBEsol": -1.0, "RPBE": -0.89}], "agreement": {"margin": 0.05, "all methods": {"on_each_member's_sign": {"agree": 2, "disagree": 0, "too_close_to_tell": 1}, "on_each_pair's_order": {"agree": 3, "disagree": 0}}, "PBEsol against r²SCAN": {"on_each_member's_sign": {"agree": 2, "disagree": 0, "too_close_to_tell": 1}, "on_each_pair's_order": {"agree": 3, "disagree": 0}, "mean_difference": 0.14, "mean_absolute_difference_as_percent_of_the_mean_size": 11.5, "mean_absolute_difference_in_changes_between_members_as_percent_of_their_mean_size": 15.3}, "RPBE against r²SCAN": {"on_each_member's_sign": {"agree": 2, "disagree": 0, "too_close_to_tell": 1}, "on_each_pair's_order": {"agree": 3, "disagree": 0}, "mean_difference": 0.147, "mean_absolute_difference_as_percent_of_the_mean_size": 10.6, "mean_absolute_difference_in_changes_between_members_as_percent_of_their_mean_size": 10.7}}}, {"quantity": "activation energy in the easiest direction less the perfect crystal's, in eV", "methods_and_checks": ["r²SCAN forms and saddles in the DFT code, from a learned potential's search, with the other methods as single points on those structures, scaled to their own lattices. They're at 0 K, with one defect in a small periodic cell. Each activation energy counts from the lowest state in its own cell, so an interface that binds the mover can have a higher one than the crystal and still carry more. H, B, C, N and O were made to travel only as interstitials. Guests weren't tried inside the liner or cap. This sort missed its lab check, of activation energies along wires' interfaces. Differences between liners or caps were off by 0.39 eV, or 128% of their measured size. Real liners and caps are often amorphous, and ours are crystals."], "members": [{"member": "coincidence interface of Rh(111) with O-terminated α-quartz SiO2(0001)", "r²SCAN": -1.53, "PBEsol": -1.97, "RPBE": -1.51}, {"member": "coincidence interface of Rh(111) with Ti-terminated TiN(111)", "note": "For Be in place of Rh, with one Rh vacancy, at the interface: the host can rebuild around it into a structure that is 0.69 eV lower in r²SCAN, at the relaxations' settings. That was set aside, so its forms here are only metastable, and a route through rebuilt ones might have a lower top.", "r²SCAN": -0.35, "PBEsol": -0.52, "RPBE": -0.41}, {"member": "coincidence interface of Rh(111) with β-Si3N4(0001)", "r²SCAN": -1.49, "PBEsol": -1.66, "RPBE": -1.48}], "agreement": {"margin": 0.05, "all methods": {"on_each_member's_sign": {"agree": 3, "disagree": 0}, "on_each_pair's_order": {"agree": 2, "disagree": 0, "too_close_to_tell": 1}}, "PBEsol against r²SCAN": {"on_each_member's_sign": {"agree": 3, "disagree": 0}, "on_each_pair's_order": {"agree": 2, "disagree": 0, "too_close_to_tell": 1}, "mean_difference": -0.26, "mean_absolute_difference_as_percent_of_the_mean_size": 23.1, "mean_absolute_difference_in_changes_between_members_as_percent_of_their_mean_size": 22.9}, "RPBE against r²SCAN": {"on_each_member's_sign": {"agree": 3, "disagree": 0}, "on_each_pair's_order": {"agree": 2, "disagree": 0, "too_close_to_tell": 1}, "mean_difference": -0.01, "mean_absolute_difference_as_percent_of_the_mean_size": 2.7, "mean_absolute_difference_in_changes_between_members_as_percent_of_their_mean_size": 6.8}}}, {"quantity": "activation energy of that mover's dilute flux in the easiest direction less the perfect crystal's, in eV (with the segregation energy counted)", "methods_and_checks": ["r²SCAN forms and saddles in the DFT code, from a learned potential's search, with the other methods as single points on those structures, scaled to their own lattices. They're at 0 K, with one defect in a small periodic cell. Each activation energy counts from the lowest state in its own cell, so an interface that binds the mover can have a higher one than the crystal and still carry more. H, B, C, N and O were made to travel only as interstitials. Guests weren't tried inside the liner or cap. This sort missed its lab check, of activation energies along wires' interfaces. Differences between liners or caps were off by 0.39 eV, or 128% of their measured size. Real liners and caps are often amorphous, and ours are crystals."], "members": [{"member": "coincidence interface of Rh(111) with O-terminated α-quartz SiO2(0001)", "r²SCAN": -4.83, "PBEsol": -4.82, "RPBE": -4.49}, {"member": "coincidence interface of Rh(111) with Ti-terminated TiN(111)", "note": "For Be in place of Rh, with one Rh vacancy, at the interface: the host can rebuild around it into a structure that is 0.69 eV lower in r²SCAN, at the relaxations' settings. That was set aside, so its forms here are only metastable, and a route through rebuilt ones might have a lower top.", "r²SCAN": -0.4, "PBEsol": -0.61, "RPBE": -0.47}, {"member": "coincidence interface of Rh(111) with β-Si3N4(0001)", "r²SCAN": -2.48, "PBEsol": -2.66, "RPBE": -2.37}], "agreement": {"margin": 0.05, "all methods": {"on_each_member's_sign": {"agree": 3, "disagree": 0}, "on_each_pair's_order": {"agree": 3, "disagree": 0}}, "PBEsol against r²SCAN": {"on_each_member's_sign": {"agree": 3, "disagree": 0}, "on_each_pair's_order": {"agree": 3, "disagree": 0}, "mean_difference": -0.127, "mean_absolute_difference_as_percent_of_the_mean_size": 5.2, "mean_absolute_difference_in_changes_between_members_as_percent_of_their_mean_size": 5.0}, "RPBE against r²SCAN": {"on_each_member's_sign": {"agree": 3, "disagree": 0}, "on_each_pair's_order": {"agree": 3, "disagree": 0}, "mean_difference": 0.127, "mean_absolute_difference_as_percent_of_the_mean_size": 6.7, "mean_absolute_difference_in_changes_between_members_as_percent_of_their_mean_size": 9.3}}}]}